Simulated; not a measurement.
{"title": "Ordered monolayers of R–PO(OH)₂ (R = undec-10-enyl) on bare Al(111)", "method": "Plane-wave PAW DFT in VASP 6.6.1, at 0 K with no vibrations. rev-vdW-DF2 relaxed the structures, and r²SCAN+rVV10, optB88-vdW and BEEF-vdW are single points on those. The three vdW-DFs use VASP's recommended PAW datasets at 500 eV, and r²SCAN+rVV10 harder ones at 600 eV. The single points have real-space projectors, a dipole correction and on a metal a finer mesh of k-points than the relaxations. Smearing is Gaussian, of 0.15 eV on a metal and otherwise 0.03, and energies are extrapolated to none. At each density, rigid molecules with extended chains were packed from random starts, the learned potential PET-MAD-S with D3 relaxed and varied the best of those, and DFT relaxed the lowest few. The free molecule is the lowest of up to four conformers, with its chain extended. A second search on the potential began from the lowest arrangements of the heads and their protons that it had found with ethyl tails.", "known_errors": "This kind of calculation missed our marks against measured monolayers, each of which was compared at its measured density, or else at the one with the lowest energy per molecule. For 33 layers the change of work function was off by 0.5 to 0.6 eV (69 to 87%, by the functional), mostly too negative, which is about as poor as guessing one value. Only 8 of those were measured from a clean face, and there rev-vdW-DF2 was off by 0.4 eV (56%). The tilts of 22 were off by 23° (109%), mostly too large. The thicknesses of 13 were off by 18%, and the densities of 18 by 19%, both mostly too small. The energies are unchecked. A second, harder search of 55 random layers found a packing over 0.1 eV lower for 3 of them, by up to 0.3 eV (16%). It moved their changes of work function, which depend strongly on the packing, by about 0.14 eV (12%) on average, and by up to 1.6 eV. Finer k-points moved 16 layers' energies by at most 0.02 eV (0.3% on average). The layer is a perfect crystal with at most three molecules in its cell, on a flat face. So small a cell can space the heads unevenly, which overstates a layer's crowding. A real layer has disordered chains, domains and pinholes, and may rebuild the face, as thiolates do on Cu, Ag and Au by binding adatoms. The search started from the stated form of the head, with acidic protons free to move, so another form may be lower. No barrier to forming the layer, or to its falling apart, was calculated. The energies leave out the entropy that a gas loses on binding, and any solvent, so they don't by themselves say which density forms. ", "face": {"name": "bare Al(111)", "made": "The slab was cut from the bulk crystal, with 4 atomic layers. The lowest 2 are held at the bulk's places. It keeps the lattice constants of r²SCAN+rVV10, and was relaxed again in each layer's own cell.", "known_error": "This slab is thin: in single points with six more planes, three layers bound 0.05 to 0.14 eV (3 to 4%) more weakly, and their changes of work function were up to 0.1 eV (8%) more negative."}, "molecule": {"formula": "C₁₁H₂₃O₃P", "smiles": "OP(=O)(O)CCCCCCCCCC=C", "R": "undec-10-enyl"}, "equation": "R–PO(OH)₂ → RPO₃H* + ½ H₂", "notation": "* marks what is on the face, and a negative energy is downhill from the clean face and the gas. A tilt is from the face's normal, and the thickness runs from the clean face's highest atom to each molecule's highest, both other than H, and is averaged over the cell's molecules. The change of work function is that of the vacuum level over the face, against that under the slab.", "layers": [{"molecules_per_nm²": 4.84, "area_per_molecule_Å²": 20.7, "molecules_in_the_cell": 1, "k_points": "10×10", "energy_of_the_equation_per_molecule_eV": {"rev-vdW-DF2": -3.25, "r²SCAN+rVV10": -3.31, "optB88-vdW": -3.78, "BEEF-vdW": -2.69}, "energy_per_area_in_rev-vdW-DF2_eV_per_nm²": -15.7, "change_of_work_function_eV": {"rev-vdW-DF2": -1.74, "r²SCAN+rVV10": -1.85, "optB88-vdW": -1.7, "BEEF-vdW": -1.67}, "work_function_of_the_clean_slab_eV": {"rev-vdW-DF2": 4.32, "r²SCAN+rVV10": 4.21, "optB88-vdW": 4.26, "BEEF-vdW": 4.32}, "tilt_of_each_tail_degrees": [34], "thickness_Å": 14.8, "gauche_bonds_within_the_cell's_tails": 0, "each_molecule's_bonds_to_the_face_Å": ["O–Al 1.92, O–Al 2.00"], "packings_relaxed_with_the_potential": 218, "DFT's_other_packings_above_it_eV_per_molecule": [0.0, 0.05]}, {"molecules_per_nm²": 4.15, "area_per_molecule_Å²": 24.1, "molecules_in_the_cell": 2, "k_points": "4×9", "energy_of_the_equation_per_molecule_eV": {"rev-vdW-DF2": -3.3, "r²SCAN+rVV10": -3.29, "optB88-vdW": -3.82, "BEEF-vdW": -2.87}, "energy_per_area_in_rev-vdW-DF2_eV_per_nm²": -13.7, "change_of_work_function_eV": {"rev-vdW-DF2": -1.46, "r²SCAN+rVV10": -1.57, "optB88-vdW": -1.43, "BEEF-vdW": -1.38}, "work_function_of_the_clean_slab_eV": {"rev-vdW-DF2": 4.23, "r²SCAN+rVV10": 4.15, "optB88-vdW": 4.21, "BEEF-vdW": 4.27}, "tilt_of_each_tail_degrees": [41, 42], "thickness_Å": 14.0, "gauche_bonds_within_the_cell's_tails": 0, "each_molecule's_bonds_to_the_face_Å": ["O–Al 1.90, O–Al 1.98", "O–Al 1.91, O–Al 1.99"], "packings_relaxed_with_the_potential": 239, "DFT's_other_packings_above_it_eV_per_molecule": [0.06, 0.19]}, {"molecules_per_nm²": 3.63, "area_per_molecule_Å²": 27.6, "molecules_in_the_cell": 1, "k_points": "7×8", "energy_of_the_equation_per_molecule_eV": {"rev-vdW-DF2": -3.33, "r²SCAN+rVV10": -3.34, "optB88-vdW": -3.86, "BEEF-vdW": -2.88}, "energy_per_area_in_rev-vdW-DF2_eV_per_nm²": -12.1, "change_of_work_function_eV": {"rev-vdW-DF2": -1.52, "r²SCAN+rVV10": -1.6, "optB88-vdW": -1.48, "BEEF-vdW": -1.44}, "work_function_of_the_clean_slab_eV": {"rev-vdW-DF2": 4.3, "r²SCAN+rVV10": 4.17, "optB88-vdW": 4.23, "BEEF-vdW": 4.29}, "tilt_of_each_tail_degrees": [52], "thickness_Å": 11.9, "gauche_bonds_within_the_cell's_tails": 0, "each_molecule's_bonds_to_the_face_Å": ["O–Al 1.91, O–Al 1.98"], "packings_relaxed_with_the_potential": 239, "DFT's_other_packings_above_it_eV_per_molecule": [0.05, 0.08]}], "between_the_densities": {"molecules_per_nm²_with_the_lowest_energy_per_molecule": {"rev-vdW-DF2": 3.63, "r²SCAN+rVV10": 3.63, "optB88-vdW": 3.63, "BEEF-vdW": 3.63}, "one_density_is_within_0.05_eV_of_the_lowest_in_every_method": true, "energy_of_each_added_molecule_eV": {"from 3.63 to 4.15 per nm²": {"rev-vdW-DF2": -3.0, "r²SCAN+rVV10": -3.0, "optB88-vdW": -3.5, "BEEF-vdW": -2.8}, "from 4.15 to 4.84 per nm²": {"rev-vdW-DF2": -3.0, "r²SCAN+rVV10": -3.4, "optB88-vdW": -3.6, "BEEF-vdW": -1.6}}, "note": "An added molecule's energy is a small difference between two layers, which magnifies their errors several times."}, "structure_of_one_layer": {"molecules_per_nm²": 4.84, "cell_Å": [[-4.23, -2.442, 0.0], [0.0, -4.885, 0.0], [0.0, 0.0, 42.0]], "atoms_Å": ["Al -2.82 -3.26 1.00 held", "Al -1.41 -4.07 3.30 held", "Al -0.01 -0.05 5.73", "Al -2.81 -3.25 8.29", "Al -1.41 -0.81 1.00 held", "Al 0.00 -1.63 3.30 held", "Al -2.79 -4.86 5.71", "Al -1.43 -0.80 8.26", "Al 0.00 -3.26 1.00 held", "Al -2.82 -1.63 3.30 held", "Al -1.45 -2.42 5.71", "Al 0.00 -3.25 7.90", "O 1.30 -0.94 10.28", "P -0.05 -1.26 10.94", "O -1.25 -0.71 10.17", "O -0.26 -2.85 11.09", "C -0.05 -0.66 12.64", "C -1.36 -0.99 13.37", "C -1.46 -0.33 14.74", "C -2.76 -0.68 15.47", "C -2.89 -0.02 16.84", "C -4.19 -0.37 17.56", "C -4.33 0.28 18.93", "C -5.60 -0.11 19.67", "C -5.70 0.53 21.07", "C -6.93 0.11 21.82", "C -6.93 -0.58 22.96", "H -1.18 -3.14 10.82", "H 0.12 0.42 12.59", "H 0.82 -1.12 13.15", "H -2.21 -0.67 12.73", "H -1.46 -2.08 13.47", "H -0.60 -0.62 15.36", "H -1.39 0.77 14.63", "H -3.62 -0.40 14.84", "H -2.82 -1.78 15.59", "H -2.03 -0.30 17.47", "H -2.83 1.08 16.72", "H -4.25 -1.47 17.67", "H -5.05 -0.09 16.93", "H -3.45 0.01 19.56", "H -4.29 1.38 18.82", "H -5.65 -1.21 19.77", "H -6.49 0.18 19.07", "H -5.70 1.63 20.95", "H -4.80 0.27 21.65", "H -7.89 0.39 21.37", "H -5.99 -0.88 23.44", "H -7.85 -0.87 23.46"]}, "run_times": ["rev-vdW-DF2 relaxation of a molecule in VASP, with the learned potential PET-MAD-S choosing the steps, 3 runs (38 atoms): 414 to 546 s each on 32 vCPUs (AMD EPYC, Intel Xeon).", "single points of a molecule in VASP, in rev-vdW-DF2, optB88-vdW, BEEF-vdW (38 atoms): 464 s on 32 vCPUs (AMD EPYC).", "single points of a molecule in VASP, in r²SCAN+rVV10 (38 atoms): 563 s on 32 vCPUs (AMD EPYC).", "rev-vdW-DF2 relaxation of a molecule in VASP, with the learned potential PET-MAD-S choosing the steps (2 atoms): 160 s on 8 vCPUs (AMD EPYC).", "single points of a molecule in VASP, in rev-vdW-DF2, optB88-vdW, BEEF-vdW (2 atoms): 206 s on 8 vCPUs (AMD EPYC).", "single points of a molecule in VASP, in r²SCAN+rVV10 (2 atoms): 183 s on 8 vCPUs (AMD EPYC).", "search over packings with the learned potential PET-MAD-S and D3, 12 runs (24 to 53 atoms): 143 to 480 s each on 16 vCPUs (AMD EPYC).", "rev-vdW-DF2 relaxation in VASP, with the learned potential PET-MAD-S choosing the steps, 10 runs (12 to 49 atoms): 358 to 1,937 s each on 16 vCPUs (AMD EPYC, Intel Xeon).", "single points in VASP, in rev-vdW-DF2, optB88-vdW, BEEF-vdW, 5 runs (12 to 49 atoms): 534 to 1,054 s each on 16 vCPUs (AMD EPYC).", "single points in VASP, in r²SCAN+rVV10, 6 runs (12 to 102 atoms): 419 to 2,141 s each on 32 vCPUs (AMD EPYC, Intel Xeon).", "single points in VASP, in rev-vdW-DF2, with spin (49 atoms): 577 s on 16 vCPUs (AMD EPYC).", "search over packings with the learned potential PET-MAD-S and D3, 6 runs (52 to 102 atoms): 304 to 670 s each on 32 vCPUs (AMD EPYC, Intel Xeon).", "rev-vdW-DF2 relaxation in VASP, with the learned potential PET-MAD-S choosing the steps, 6 runs (53 to 102 atoms): 503 to 5,804 s each on 32 vCPUs (AMD EPYC, Intel Xeon).", "single points in VASP, in rev-vdW-DF2, optB88-vdW, BEEF-vdW, 3 runs (53 to 102 atoms): 974 to 1,249 s each on 32 vCPUs (AMD EPYC, Intel Xeon).", "single points in VASP, in rev-vdW-DF2, with spin, 2 runs (53 to 102 atoms): 272 to 1,142 s each on 32 vCPUs (Intel Xeon)."]}